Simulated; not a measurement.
{"formula": "Ra3Al2Ge2", "space_group": "Immm", "property": "orbital make-up of the electronic states", "method": {"name": "r²SCAN, with Löwdin's projections of the states", "program": "our DFT code", "known_error": "In our tests on 61 crystals, our DFT code and VASP agreed within 0.05 eV on a centre and 1 point on a share nine times in ten, but another choice of orbitals often changes a share by 10 to 60% of itself, and typically moves a centre by 0.1 eV, or by 0.3 for an early metal's d and 0.7 for a metal's p."}, "notes": ["Our DFT code projects the states on free atoms' orbitals, made orthogonal by Löwdin's method, and our own script averages over energy, so counts and shares are approximate.", "A shell's centre is the mean energy of the middle 80% of its filled states, over all its element's atoms, and its marks are the means around their 10% and 90% points. Its count includes its share of the bonds, so a formally empty shell has one too.", "Energies are from the Fermi level, and states are counted down to −17 eV. A shell may have gaps between its marks, so its centre is a mean and needn't be a level. Weight in a distant band can pull a mark far out, and the centre too.", "Densities of states are of both spins, and are converged to about 5%, except beside narrow peaks and in dips. Those at the Fermi level are averaged over about 0.1 eV, so beside a steep edge they take in its tail.", "The rest of the states lies in shells that aren't named, such as most elements' outer s, or in no orbital, as between the atoms. Most metals' empty p shells aren't projected on, so their neighbours' counts and shares take in part of that weight.", "The empty d shell of Ra is projected on for the shares, and not for the counts.", "The d shell of Ra is wide enough to take in part of the neighbours' states, so its weight at the Fermi level can be too high.", "The values leave out spin–orbit coupling.", "The remaining notes are on the crystal's structure and ground state.", "Nearly all the compounds of Ra from which the hull is built are copies of like elements' compounds, so a missing competing phase is likelier than usual."], "values": {"filled_shells": {"Al 3p": {"electrons_per_atom": 2.5, "centre_eV": -2.56, "lower_mark_eV": -8.9, "upper_mark_eV": -0.3}, "Ge 4s": {"electrons_per_atom": 1.5, "centre_eV": -8.08, "lower_mark_eV": -8.9, "upper_mark_eV": -4.7}, "Ge 4p": {"electrons_per_atom": 3.7, "centre_eV": -1.82, "lower_mark_eV": -4.6, "upper_mark_eV": -0.7}}, "states_at_the_fermi_level_per_eV_per_atom": 0.39, "mean_states_per_eV_per_atom_in_ranges_from_the_fermi_level": {"−1.5 to 0 eV": 0.62, "−0.3 to 0 eV": 0.49, "0 to 0.3 eV": 0.34, "0 to 1.5 eV": 0.61}, "shares_at_the_fermi_level_percent": {"Ra 6d": 58, "Al 3p": 21, "Ge 4p": 12, "Ge 4s": 1, "the rest": 8}, "states_at_the_fermi_level_per_eV_per_atom_of_its_element": {"Ra 6d": 0.53, "Al 3p": 0.29, "Ge 4s": 0.008, "Ge 4p": 0.16}}, "structure": {"cell": {"a": 4.409, "b": 5.339, "c": 20.445}, "sites": [["Ra", "2a", 0, 0, 0], ["Ra", "4j", 0.5, 0, 0.184], ["Al", "4i", 0, 0, 0.4362], ["Ge", "4j", 0.5, 0, 0.3675]], "relaxed_in": "r²SCAN", "starting_structure": "a guess, made by putting other elements into another crystal's structure, with its cell estimated from like compounds, by learned potentials and a fit to DFT's volumes"}, "ground_state": {"method": "r²SCAN", "program": "our DFT code", "energy_above_hull_meV_per_atom": 0, "magnetic_order": "none"}, "notes_on_the_results": {"notes": ["Within 1.5 eV of the Fermi level the density of states, per eV and atom and averaged over about 0.1 eV, is highest (1.05) at −1.30 eV. It stays above half of that from −2.23 to −0.73 eV, which reaches beyond those 1.5 eV. Within 1.5 eV of the Fermi level it is lowest (0.33) at +0.15 eV."]}, "run_times": {"this_property": ["Our DFT code, r²SCAN single point with density of states, 2 runs (7 atoms, 8×8×8 k-mesh, 15×15×15 k-mesh for the density of states): 48 to 61 s each on 16 vCPUs (Intel Xeon).", "Of these, the runs added for the analysis of the shells (methods run: r²SCAN) used 13 vCPU-minutes.", "Of these, the runs added for the analysis of the Fermi level (methods run: r²SCAN) used 16 vCPU-minutes.", "A calculation may also rest on runs that weren't added for it."]}}